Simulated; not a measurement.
{"formula": "Y8SiBi5", "space_group": "I-4", "property": "plasma frequency and Fermi velocity", "method": {"name": "r²SCAN+rVV10", "program": "The DFT code and BoltzTraP2 26.3.1", "known_error": "In our tests on 28 metals, its plasma frequencies missed the measured ones by 13% in the median and were mostly too high, most of all in the magnets Fe and FeSn, at 1.7 and 2.6 times the measured."}, "notes": ["BoltzTraP2 interpolated the bands from 192 irreducible k-points. The sums over the Fermi surface are at 300 K, without spin–orbit coupling. The plasma frequency is Drude's, unscreened. All electrons are taken to have one mean free path λ, which isn't calculated. Correlations that make electrons heavier are left out.", "These are the figures of the magnetic order that is given, and can change much with that order."], "caution": "The crystal's structure or ground state is in some doubt; see the notes after the results.", "structure": {"cell": {"a": 9.209, "c": 9.377}, "sites": [["Y", "8g", 0.07, 0.1747, 0.2925], ["Y", "8g", 0.0731, 0.3026, 0.949], ["Si", "2a", 0, 0, 0], ["Bi", "2c", 0, 0.5, 0.25], ["Bi", "8g", 0.1178, 0.253, 0.6202]], "relaxed_in": "r²SCAN+rVV10", "starting_structure": "a guess, made by putting other elements into a known structure and scaling its cell"}, "values": {"plasma_frequency_eV": 1.55, "rms_fermi_velocity_1e5_m_per_s": 2.35, "resistivity_times_mean_free_path_1e-16_ohm_m2": 53.0, "lowest_plasma_frequency_eV": 1.42, "highest_plasma_frequency_eV": 1.61, "resistivity_times_mean_free_path_along_best_axis_1e-16_ohm_m2": 50.2, "resistivity_times_mean_free_path_along_worst_axis_1e-16_ohm_m2": 59.7, "spin_polarisation_of_current_percent": 87}, "ground_state": {"method": "r²SCAN+rVV10", "program": "dft", "energy_above_hull_meV_per_atom": 59, "magnetic_order": "ferromagnetic"}, "notes_on_the_results": {"notes": ["The plasma frequency is 1.61 eV in the ab plane and 1.42 along c, with a root mean square of 1.55.", "The resistivity times λ is 50.2 × 10⁻¹⁶ Ω m² in the ab plane and 59.7 along c, with a harmonic mean of 53.0.", "The mean plasma frequency is 1.50 eV for the majority spin and 0.39 eV for the minority spin, which add in squares. In these sums the two spins have 0.37 and 0.10 states per eV and atom, with root-mean-square velocities of 2.57 and 1.27 × 10⁵ m/s. With one relaxation time, the current's spin polarisation is 87%, in favour of the majority spin.", "The remaining notes are on the crystal's structure and ground state.", "DFT often gives a metal weak moments that the real one lacks, so this one's may not be real."]}, "run_times": {"this_property": ["r²SCAN+rVV10 single point with band energies, 5 runs (14 atoms, 6×6×6 k-mesh, spin-polarised): from 65 s (bands at 32 k-points) to 3.3 min (bands at 320 k-points) on 16 vCPUs (Intel Xeon), summing to 10 min.", "BoltzTraP2, band interpolation and Boltzmann transport, 3 runs (14 atoms, 14 bands): from 4 s (32 irreducible k-points) to 5 s (75 irreducible k-points) on 4 vCPUs (AMD EPYC), summing to 13 s.", "Together these used 2.8 vCPU-hours."]}}